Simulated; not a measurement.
{"material": "P6₃mc AlN(11-20) on Ia-3 Lu₂O₃(100)", "family": "junctions of semiconductors and insulators", "design": {"substrate": "Lu2O3", "film": "AlN", "fit": 1}, "method": "One abrupt interface between two stoichiometric slabs in vacuum, at 0 K, with the film strained to the substrate. Indices are on the axes of each space group's standard setting. Each crystal was relaxed beforehand in r²SCAN+rVV10 in VASP. The learned potential PET-MAD ranked its faces and endings, and with D3 chose the arrangement, and but for magnetic metals and some other magnets set the film's thinning and inner displacements and each slab's far face, which DFT holds as they are. r²SCAN+rVV10 in our DFT code (PAW, 480 eV, dipole correction) relaxed up to 6 Å on each side of the interface, and the same atoms of each slab alone, for up to three pairs of endings. The values are those of the pair with the highest work of separation less the cost of its two cuts, which is the potential's less what the bare slabs gain in DFT. Band edges are those of the unstrained bulk crystals in HSE06, plus any spin–orbit shift from r²SCAN in VASP, lined up by the atoms' potentials in each slab's middle, and followed to the interface along any field there.", "check_against_measurements": {"summary": "The valence offsets were compared with published measurements on 103 pairs, whatever face was measured, and the conduction offsets on 40, many of them derived from measured gaps. They were 0.91 and 0.93 eV off (root mean square). Half of the valence offsets were within 0.38 eV, but 19 missed by over 1 eV, and the worst by 3.9 eV. Sorted afterwards, those with a face that is said to be made neutral by a partly filled plane, or with a warning of a field, did no better than predicting no change, and those with a gap of over 6 eV were about 1.2 eV off. The work and the dipole are unchecked. About a fifth of the library was added after this comparison: most of its magnets, ordered alloys and semimetals, every crystal of over 24 atoms, and those with Pr, Nd or a noble gas.", "properties": {"valence offset": {"bar": "missed, with a mean error in a change of 0.92 eV, against a bar of 0.35 and 1.76 for predicting no change", "least_change_taken_as_resolved": "0.95 eV"}, "conduction offset": {"bar": "missed, with a mean error in a change of 0.70 eV, against a bar of 0.35 and 1.42 for predicting no change", "least_change_taken_as_resolved": "0.95 eV"}}}, "warnings": ["The 4f electrons of Lu are held in the core, as for a trivalent atom, by pslibrary's PAW files with an added f projector that was set by agreement with VASP.", "Only those faces of Lu₂O₃ that have small cells were tried, so it may have one of lower energy.", "Nothing tests how far the two crystals would react in time, or whether this interface could be grown. Other faces, endings or oxygen contents can give very different values."], "caution": "Some of these results are doubtful; see the notes after them.", "substrate": {"formula": "Lu2O3", "space_group": "Ia-3", "face": "(100)", "cells_in_the_ending": 1, "outer_planes_before_relaxing": "O, Lu₂ at 1.2 Å, Lu₂ at 1.6 Å, O₇ at 2.4 Å (the cut goes through a plane of O₈, and leaves it partly filled, with O)", "on_the_relaxed_bare_face": "each element's outermost atom lies at a depth of 0.0 Å for O and 1.2 Å for Lu", "hse06_gap_eV": 5.72, "r2scan_rvv10_gap_without_spin_orbit_coupling_eV": 4.64, "spin_orbit_coupling_included": true, "bare_ionisation_energy_eV": 5.88, "bare_electron_affinity_eV": 0.16}, "film": {"formula": "AlN", "space_group": "P6_3mc", "face": "(11-20)", "cells_in_the_ending": 1, "outer_planes_before_relaxing": "Al₂N₂, Al₂N₂ at 1.6 Å", "on_the_relaxed_bare_face": "each element's outermost atom lies at a depth of 0.0 Å for N and 0.2 Å for Al", "note": "The lattice lengths are the unstrained crystal's, and the bare levels the strained film's.", "hse06_gap_eV": 5.64, "r2scan_rvv10_gap_without_spin_orbit_coupling_eV": 4.88, "spin_orbit_coupling_included": false, "bare_ionisation_energy_eV": 6.8, "bare_electron_affinity_eV": 1.15}, "fit": "4 cells of AlN(11-20) on 1 of Lu₂O₃(100), with [0001] along [001], in 104.8 Å² and 352 atoms; the film is strained by +3.0% and −4.7% in the plane and +1.1% along its normal", "values": {"valence_offset_eV": 0.42, "conduction_offset_eV": 0.35, "work_of_separation_J_per_m2": 1.67, "shortest_distance_across_A": 1.71, "interface_dipole_eV": 1.35, "alignment": "staggered (type II), with the lower conduction edge in Lu₂O₃ and the higher valence edge in AlN"}, "standard_errors": {"work_of_separation_J_per_m2": 0.05, "valence_offset_eV": 0.04, "conduction_offset_eV": 0.04, "interface_dipole_eV": 0.92}, "definitions": {"valence_offset_eV": "The film's valence edge less the substrate's.", "conduction_offset_eV": "The film's conduction edge less the substrate's.", "work_of_separation_J_per_m2": "The energy to part the interface into two relaxed slabs, with the film still strained.", "shortest_distance_across_A": "The shortest distance between an atom of the substrate and one of the film.", "interface_dipole_eV": "How far joining raises the film's levels against the substrate's, from where a common vacuum level puts them.", "standard_errors": "Rough allowances for tied endings, a field in a slab, charge in r²SCAN's bands or a semimetal's gap on the k-mesh. They aren't statistical, and leave out the method's own error."}, "search": ["the learned potential PET-MAD, with D3's dispersion, relaxed 48 placings of 2 pairs of endings, and has a work of separation of 1.50 J/m² for this one", "Lu₂O₃ ends, before relaxing and in one cell of its face, in O, Lu₂ at 1.2 Å, Lu₂ at 1.6 Å, O₇ at 2.4 Å (the cut goes through a plane of O₈, and leaves it partly filled, with O)", "AlN ends, before relaxing and in one cell of its face, in Al₂N₂, Al₂N₂ at 1.6 Å"], "other_endings": ["in the same DFT with Lu₂O₃ ending in O₂, Lu₂ at 1.2 Å, Lu₂ at 1.6 Å, O₆ at 2.4 Å (the cut goes through a plane of O₈, and leaves it partly filled, with O₂), which ranks 0.03 J/m² behind: valence offset +0.50 eV, conduction offset +0.43 eV, dipole −0.50 eV and work of separation 1.57 J/m², with a bare ionisation energy of 7.80 eV for Lu₂O₃ and Al–O nearest across (its joined cell's furthest atom, of O, moved 1.55 Å; less sure, for states deep in a bare slab's gap and a rearranged joined cell)", "another pair of endings ties with the first, in this ranking or in the potential's alone, so its values could have come first"], "bonding": "shortest distance across 1.71 Å (Al–O, the film's atom first); contacts within 1.17 times their covalent radii and 0.7 Å of both atoms' shortest: Al–O 2.9 per nm² at 1.71–1.87 Å, N–Lu 3.8 per nm² at 2.18–2.38 Å", "structure": {"cell_A": [[10.239, 0.0, 0.0], [0.0, 10.239, 0.0], [0.0, 0.0, 56.0]], "symbols": "O Lu Lu Lu Lu O O O O O O O O O O O Lu Lu Lu Lu Lu Lu Lu Lu O O O O O O O O O O O O Lu Lu Lu Lu Lu Lu Lu Lu O O O O O O O O O O O O Lu Lu Lu Lu Lu Lu Lu Lu O O O O O O O O O O O O Lu Lu Lu Lu Lu Lu Lu Lu O O O O O O O O O O O O Lu Lu Lu Lu Lu Lu Lu Lu O O O O O O O O O O O O Lu Lu Lu Lu Lu Lu Lu Lu O O O O O O O O O O O O Lu Lu Lu Lu Lu Lu Lu Lu O O O O O O O O O O O Lu Lu Lu Lu O Al Al N N Al Al N N Al Al N N Al Al N N Al Al N N Al Al N N Al Al N N Al Al N N Al Al N N Al Al N N Al Al N N Al Al N N Al Al N N Al Al N N Al Al N N Al Al N N Al Al N N Al Al N N Al Al N N Al Al N N Al Al N N Al Al N N Al Al N N Al Al N N Al Al N N Al Al N N Al Al N N Al Al N N Al Al N N Al Al N N Al Al N N Al Al N N Al Al N N Al Al N N Al Al N N Al Al N N Al Al N N Al Al N N Al Al N N Al Al N N Al Al N N Al Al N N Al Al N N Al Al N N Al Al N N Al Al N N Al Al N N Al Al N N", "substrate_atoms": 160, "positions_from_the_learned_potential_A": [[8.64, 6.4, 7.58], [4.77, 7.44, 8.79], [9.75, 7.62, 8.79], [2.53, 0.13, 9.13], [7.92, 5.1, 9.04], [1.36, 8.55, 9.52], [9.25, 3.62, 9.8], [6.37, 6.76, 9.74], [3.85, 1.58, 9.76], [3.63, 6.19, 9.85], [8.79, 9.01, 9.87], [6.96, 0.85, 10.01], [6.46, 4.0, 10.23], [1.24, 1.13, 10.32], [9.1, 6.34, 10.36], [4.07, 9.03, 9.88], [7.63, 7.8, 11.23], [7.76, 2.46, 10.97], [2.67, 2.43, 11.28], [2.55, 7.62, 11.19], [5.29, 0.43, 11.01], [10.12, 4.73, 11.34], [10.18, 9.93, 11.19], [5.22, 5.33, 11.2], [9.19, 1.22, 12.28], [4.03, 3.87, 12.25], [6.14, 9.03, 12.24], [1.13, 6.34, 12.19], [3.58, 1.1, 12.58], [1.57, 9.1, 12.5], [6.69, 6.24, 12.56], [8.69, 4.01, 12.62], [3.88, 6.68, 12.66], [6.37, 1.62, 12.65], [8.98, 8.69, 12.71], [1.26, 3.55, 12.57], [2.58, 5.12, 13.45], [7.64, 0.05, 13.44], [9.9, 2.55, 13.8], [0.33, 7.69, 13.79], [5.44, 7.68, 13.78], [4.82, 2.54, 13.79], [7.67, 5.12, 14.14], [2.56, 10.23, 14.12], [6.35, 3.56, 14.93], [3.89, 8.68, 14.93], [1.23, 1.56, 14.93], [9.01, 6.68, 14.93], [6.68, 9.13, 15.05], [8.68, 1.11, 15.05], [3.56, 4.01, 15.05], [1.56, 6.23, 15.05], [1.11, 9.01, 15.38], [6.23, 6.35, 15.38], [4.01, 1.23, 15.38], [9.13, 3.89, 15.38], [2.56, 2.56, 16.38], [2.56, 7.68, 16.38], [7.68, 7.68, 16.38], [7.68, 2.56, 16.38], [0.0, 5.46, 16.38], [5.12, 9.9, 16.38], [5.12, 4.78, 16.38], [0.0, 0.34, 16.38], [4.01, 6.35, 17.37], [9.13, 9.01, 17.37], [1.11, 3.89, 17.37], [6.23, 1.23, 17.37], [8.68, 6.23, 17.71], [6.68, 4.01, 17.71], [1.56, 1.11, 17.71], [3.56, 9.13, 17.71], [9.01, 1.56, 17.83], [1.23, 6.68, 17.83], [3.89, 3.56, 17.83], [6.35, 8.68, 17.83], [7.68, 0.0, 18.6], [2.56, 5.12, 18.6], [4.78, 7.68, 18.94], [5.46, 2.56, 18.94], [0.34, 2.56, 18.94], [9.9, 7.68, 18.94], [2.56, 0.0, 19.28], [7.68, 5.12, 19.28], [1.23, 8.68, 20.05], [9.01, 3.56, 20.05], [6.35, 6.68, 20.05], [3.89, 1.56, 20.05], [1.56, 4.01, 20.17], [3.56, 6.23, 20.17], [8.68, 9.13, 20.17], [6.68, 1.11, 20.17], [6.23, 3.89, 20.5], [1.11, 1.23, 20.5], [9.13, 6.35, 20.5], [4.01, 9.01, 20.5], [7.68, 7.68, 21.5], [7.68, 2.56, 21.5], [2.56, 2.56, 21.5], [2.56, 7.68, 21.5], [5.12, 0.34, 21.5], [0.0, 4.78, 21.5], [0.0, 9.9, 21.5], [5.12, 5.46, 21.5], [9.13, 1.23, 22.49], [4.01, 3.89, 22.49], [6.23, 9.01, 22.49], [1.11, 6.35, 22.49], [3.56, 1.11, 22.83], [1.56, 9.13, 22.83], [6.68, 6.23, 22.83], [8.68, 4.01, 22.83], [3.89, 6.68, 22.95], [6.35, 1.56, 22.95], [9.01, 8.68, 22.95], [1.23, 3.56, 22.95], [2.57, 5.11, 23.75], [7.68, 0.01, 23.75], [9.92, 2.55, 24.11], [0.34, 7.69, 24.08], [5.43, 7.71, 24.08], [4.77, 2.56, 24.09], [7.67, 5.14, 24.42], [2.59, 10.2, 24.44], [6.34, 3.59, 25.14], [3.87, 8.63, 25.19], [1.26, 1.55, 25.2], [8.99, 6.71, 25.32], [6.68, 9.14, 25.3], [8.68, 1.12, 25.35], [3.55, 3.98, 25.34], [1.56, 6.24, 25.24], [1.03, 9.03, 25.59], [6.21, 6.38, 25.63], [4.1, 1.21, 25.63], [9.1, 3.9, 25.67], [2.6, 2.4, 26.74], [2.5, 7.8, 26.85], [7.58, 7.83, 26.63], [7.61, 2.6, 26.61], [0.14, 5.51, 26.55], [4.96, 9.82, 26.84], [5.03, 4.92, 26.64], [0.03, 0.29, 26.7], [3.81, 6.27, 27.63], [8.99, 9.12, 27.64], [1.2, 3.9, 27.44], [6.15, 1.2, 27.87], [6.6, 4.07, 27.92], [1.32, 1.27, 28.08], [3.24, 9.46, 27.8], [8.74, 1.74, 28.29], [1.07, 6.67, 28.0], [3.76, 3.46, 28.32], [6.36, 8.68, 28.13], [7.66, 10.13, 28.84], [2.38, 5.2, 28.82], [5.51, 2.76, 29.04], [0.2, 2.71, 29.01], [0.64, 4.53, 29.93], [2.43, 4.43, 48.25], [10.11, 8.12, 48.25], [0.67, 4.6, 48.42], [8.35, 7.96, 48.42], [2.55, 7.13, 46.9], [10.23, 5.43, 46.9], [0.63, 7.16, 46.87], [8.31, 5.39, 46.87], [2.54, 4.57, 45.28], [10.21, 7.98, 45.28], [0.62, 4.61, 45.3], [8.3, 7.95, 45.3], [2.54, 7.14, 43.73], [10.21, 5.42, 43.73], [0.62, 7.16, 43.73], [8.3, 5.39, 43.73], [2.54, 4.58, 42.17], [10.22, 7.97, 42.17], [0.62, 4.6, 42.17], [8.3, 7.95, 42.17], [2.54, 7.14, 40.6], [10.22, 5.41, 40.6], [0.62, 7.16, 40.6], [8.3, 5.39, 40.6], [2.54, 4.58, 39.04], [10.22, 7.97, 39.04], [0.62, 4.6, 39.04], [8.3, 7.95, 39.04], [2.54, 7.14, 37.47], [10.22, 5.41, 37.47], [0.62, 7.16, 37.47], [8.3, 5.39, 37.47], [2.53, 4.59, 35.9], [10.21, 7.97, 35.92], [0.62, 4.6, 35.9], [8.3, 7.96, 35.9], [2.53, 7.12, 34.37], [10.21, 5.4, 34.34], [0.62, 7.15, 34.36], [8.29, 5.37, 34.33], [2.5, 4.6, 32.68], [10.22, 7.93, 32.78], [0.61, 4.6, 32.77], [8.31, 7.94, 32.79], [2.4, 7.11, 31.4], [10.16, 5.49, 31.17], [0.64, 7.19, 31.27], [8.32, 5.39, 31.22], [2.43, 9.55, 48.25], [10.11, 3.0, 48.25], [0.67, 9.72, 48.42], [8.35, 2.84, 48.42], [2.55, 2.01, 46.9], [10.23, 0.31, 46.9], [0.63, 2.04, 46.87], [8.31, 0.27, 46.87], [2.54, 9.69, 45.28], [10.21, 2.86, 45.28], [0.62, 9.73, 45.3], [8.3, 2.83, 45.3], [2.54, 2.02, 43.73], [10.21, 0.3, 43.73], [0.62, 2.04, 43.73], [8.3, 0.27, 43.73], [2.54, 9.7, 42.17], [10.22, 2.85, 42.17], [0.62, 9.72, 42.17], [8.3, 2.83, 42.17], [2.54, 2.02, 40.6], [10.22, 0.29, 40.6], [0.62, 2.04, 40.6], [8.3, 0.27, 40.6], [2.54, 9.7, 39.04], [10.22, 2.85, 39.04], [0.62, 9.72, 39.04], [8.3, 2.83, 39.04], [2.54, 2.02, 37.47], [10.22, 0.29, 37.47], [0.62, 2.04, 37.47], [8.3, 0.27, 37.47], [2.53, 9.7, 35.92], [10.22, 2.86, 35.91], [0.62, 9.72, 35.91], [8.3, 2.83, 35.9], [2.52, 2.04, 34.35], [10.21, 0.3, 34.38], [0.62, 2.04, 34.31], [8.29, 0.28, 34.32], [2.53, 9.68, 32.8], [10.23, 2.88, 32.73], [0.62, 9.69, 32.82], [8.31, 2.82, 32.78], [2.39, 1.81, 31.39], [10.11, 0.3, 31.4], [0.59, 1.93, 31.18], [8.3, 0.2, 31.14], [7.55, 4.43, 48.25], [4.99, 8.12, 48.25], [5.79, 4.6, 48.42], [3.23, 7.96, 48.42], [7.67, 7.13, 46.9], [5.11, 5.43, 46.9], [5.75, 7.16, 46.87], [3.19, 5.39, 46.87], [7.65, 4.57, 45.28], [5.09, 7.98, 45.28], [5.74, 4.61, 45.3], [3.18, 7.95, 45.3], [7.65, 7.14, 43.73], [5.1, 5.42, 43.73], [5.74, 7.16, 43.73], [3.18, 5.39, 43.73], [7.66, 4.58, 42.17], [5.1, 7.97, 42.17], [5.74, 4.6, 42.17], [3.18, 7.95, 42.17], [7.66, 7.14, 40.6], [5.1, 5.41, 40.6], [5.74, 7.16, 40.6], [3.18, 5.39, 40.6], [7.66, 4.58, 39.04], [5.1, 7.97, 39.04], [5.74, 4.6, 39.04], [3.18, 7.95, 39.04], [7.66, 7.14, 37.47], [5.1, 5.41, 37.47], [5.74, 7.16, 37.47], [3.18, 5.39, 37.47], [7.65, 4.58, 35.91], [5.09, 7.97, 35.92], [5.74, 4.6, 35.89], [3.19, 7.96, 35.9], [7.66, 7.11, 34.37], [5.09, 5.42, 34.35], [5.74, 7.16, 34.35], [3.18, 5.38, 34.29], [7.68, 4.58, 32.72], [5.12, 8.0, 32.79], [5.73, 4.6, 32.72], [3.21, 7.96, 32.81], [7.56, 6.97, 31.4], [4.99, 5.67, 31.39], [5.8, 7.24, 31.26], [3.22, 5.49, 31.11], [7.55, 9.55, 48.25], [4.99, 3.0, 48.25], [5.79, 9.72, 48.42], [3.23, 2.84, 48.42], [7.67, 2.01, 46.9], [5.11, 0.31, 46.9], [5.75, 2.04, 46.87], [3.19, 0.27, 46.87], [7.65, 9.69, 45.28], [5.09, 2.86, 45.28], [5.74, 9.73, 45.3], [3.18, 2.83, 45.3], [7.65, 2.02, 43.73], [5.1, 0.3, 43.73], [5.74, 2.04, 43.73], [3.18, 0.27, 43.73], [7.66, 9.7, 42.17], [5.1, 2.85, 42.17], [5.74, 9.72, 42.17], [3.18, 2.83, 42.17], [7.66, 2.02, 40.6], [5.1, 0.29, 40.6], [5.74, 2.04, 40.6], [3.18, 0.27, 40.6], [7.66, 9.7, 39.04], [5.1, 2.85, 39.04], [5.74, 9.72, 39.04], [3.18, 2.83, 39.04], [7.66, 2.02, 37.47], [5.1, 0.29, 37.47], [5.74, 2.04, 37.47], [3.18, 0.27, 37.47], [7.65, 9.69, 35.92], [5.09, 2.86, 35.91], [5.75, 9.72, 35.9], [3.18, 2.84, 35.89], [7.65, 2.02, 34.38], [5.08, 0.32, 34.38], [5.73, 2.06, 34.31], [3.18, 0.29, 34.35], [7.65, 9.64, 32.78], [5.07, 2.88, 32.74], [5.76, 9.74, 32.8], [3.17, 2.85, 32.7], [7.57, 1.83, 31.48], [4.94, 0.36, 31.42], [5.79, 1.98, 31.15], [3.19, 0.24, 31.27]], "relaxed_positions_A": [[8.64, 6.4, 7.58], [4.77, 7.44, 8.79], [9.75, 7.62, 8.79], [2.53, 0.13, 9.13], [7.92, 5.1, 9.04], [1.36, 8.55, 9.52], [9.25, 3.62, 9.8], [6.37, 6.76, 9.74], [3.85, 1.58, 9.76], [3.63, 6.19, 9.85], [8.79, 9.01, 9.87], [6.96, 0.85, 10.01], [6.46, 4.0, 10.23], [1.24, 1.13, 10.32], [9.1, 6.34, 10.36], [4.07, 9.03, 9.88], [7.63, 7.8, 11.23], [7.76, 2.46, 10.97], [2.67, 2.43, 11.28], [2.55, 7.62, 11.19], [5.29, 0.43, 11.01], [10.12, 4.73, 11.34], [10.18, 9.93, 11.19], [5.22, 5.33, 11.2], [9.19, 1.22, 12.28], [4.03, 3.87, 12.25], [6.14, 9.03, 12.24], [1.13, 6.34, 12.19], [3.58, 1.1, 12.58], [1.57, 9.1, 12.5], [6.69, 6.24, 12.56], [8.69, 4.01, 12.62], [3.88, 6.68, 12.66], [6.37, 1.62, 12.65], [8.98, 8.69, 12.71], [1.26, 3.55, 12.57], [2.58, 5.12, 13.45], [7.64, 0.05, 13.44], [9.9, 2.55, 13.8], [0.33, 7.69, 13.79], [5.44, 7.68, 13.78], [4.82, 2.54, 13.79], [7.67, 5.12, 14.14], [2.56, 10.23, 14.12], [6.35, 3.56, 14.93], [3.89, 8.68, 14.93], [1.23, 1.56, 14.93], [9.01, 6.68, 14.93], [6.68, 9.13, 15.05], [8.68, 1.11, 15.05], [3.56, 4.01, 15.05], [1.56, 6.23, 15.05], [1.11, 9.01, 15.38], [6.23, 6.35, 15.38], [4.01, 1.23, 15.38], [9.13, 3.89, 15.38], [2.56, 2.56, 16.38], [2.56, 7.68, 16.38], [7.68, 7.68, 16.38], [7.68, 2.56, 16.38], [0.0, 5.46, 16.38], [5.12, 9.9, 16.38], [5.12, 4.78, 16.38], [0.0, 0.34, 16.38], [4.01, 6.35, 17.37], [9.13, 9.01, 17.37], [1.11, 3.89, 17.37], [6.23, 1.23, 17.37], [8.68, 6.23, 17.71], [6.68, 4.01, 17.71], [1.56, 1.11, 17.71], [3.56, 9.13, 17.71], [9.01, 1.56, 17.83], [1.23, 6.68, 17.83], [3.89, 3.56, 17.83], [6.35, 8.68, 17.83], [7.68, 0.0, 18.6], [2.56, 5.12, 18.6], [4.78, 7.68, 18.94], [5.46, 2.56, 18.94], [0.34, 2.56, 18.94], [9.9, 7.68, 18.94], [2.56, 0.0, 19.28], [7.68, 5.12, 19.28], [1.23, 8.68, 20.05], [9.01, 3.56, 20.05], [6.35, 6.68, 20.05], [3.89, 1.56, 20.05], [1.56, 4.01, 20.17], [3.56, 6.23, 20.17], [8.68, 9.13, 20.17], [6.68, 1.11, 20.17], [6.23, 3.89, 20.5], [1.11, 1.23, 20.5], [9.13, 6.35, 20.5], [4.01, 9.01, 20.5], [7.68, 7.68, 21.5], [7.68, 2.56, 21.5], [2.56, 2.56, 21.5], [2.56, 7.68, 21.5], [5.12, 0.34, 21.5], [0.0, 4.78, 21.5], [0.0, 9.9, 21.5], [5.12, 5.46, 21.5], [9.13, 1.23, 22.49], [4.01, 3.89, 22.49], [6.23, 9.01, 22.49], [1.11, 6.35, 22.49], [3.56, 1.11, 22.83], [1.56, 9.13, 22.83], [6.68, 6.23, 22.83], [8.68, 4.01, 22.83], [3.89, 6.68, 22.95], [6.35, 1.56, 22.95], [9.01, 8.68, 22.95], [1.23, 3.56, 22.95], [2.58, 5.1, 23.72], [7.65, 0.03, 23.71], [9.9, 2.56, 24.1], [0.33, 7.64, 24.02], [5.44, 7.71, 24.02], [4.74, 2.57, 24.07], [7.71, 5.17, 24.4], [2.6, 10.18, 24.42], [6.36, 3.63, 25.1], [3.9, 8.6, 25.17], [1.22, 1.45, 25.18], [9.02, 6.68, 25.35], [6.66, 9.15, 25.26], [8.56, 1.19, 25.36], [3.56, 3.98, 25.29], [1.62, 6.27, 25.21], [1.04, 8.93, 25.5], [6.26, 6.42, 25.55], [4.1, 1.26, 25.58], [9.06, 3.88, 25.75], [2.42, 1.97, 26.92], [2.46, 7.82, 26.78], [7.54, 7.84, 26.6], [7.45, 2.69, 26.59], [0.25, 5.43, 26.5], [4.96, 9.85, 26.68], [4.97, 5.04, 26.42], [-0.1, 0.13, 26.44], [3.75, 6.23, 27.59], [8.84, 9.22, 27.58], [1.35, 3.81, 27.39], [6.17, 1.17, 27.69], [6.11, 4.0, 27.82], [0.69, 1.23, 27.95], [2.97, 9.89, 27.36], [8.14, 2.28, 29.18], [1.1, 6.65, 27.91], [3.2, 2.78, 29.24], [6.25, 8.7, 28.04], [7.53, 10.13, 28.82], [2.35, 5.14, 28.79], [5.31, 2.57, 28.99], [-0.02, 2.84, 29.0], [0.54, 4.66, 29.75], [2.45, 4.5, 48.09], [10.13, 8.19, 48.09], [0.68, 4.67, 48.26], [8.36, 8.02, 48.26], [2.57, 7.2, 46.75], [10.25, 5.5, 46.74], [0.65, 7.23, 46.71], [8.33, 5.46, 46.71], [2.55, 4.64, 45.12], [10.23, 8.05, 45.12], [0.64, 4.68, 45.14], [8.32, 8.01, 45.14], [2.55, 7.21, 43.57], [10.23, 5.48, 43.57], [0.64, 7.23, 43.58], [8.32, 5.46, 43.58], [2.55, 4.65, 42.01], [10.23, 8.04, 42.01], [0.64, 4.67, 42.01], [8.32, 8.02, 42.01], [2.55, 7.21, 40.45], [10.23, 5.48, 40.45], [0.64, 7.23, 40.45], [8.32, 5.46, 40.45], [2.55, 4.65, 38.88], [10.23, 8.04, 38.88], [0.64, 4.67, 38.88], [8.32, 8.02, 38.88], [2.55, 7.21, 37.31], [10.23, 5.48, 37.31], [0.64, 7.23, 37.31], [8.32, 5.46, 37.31], [2.56, 4.65, 35.73], [10.24, 8.04, 35.75], [0.64, 4.67, 35.75], [8.32, 8.02, 35.75], [2.55, 7.2, 34.2], [10.24, 5.46, 34.16], [0.64, 7.22, 34.21], [8.31, 5.42, 34.16], [2.54, 4.65, 32.5], [10.24, 8.03, 32.63], [0.65, 4.68, 32.59], [8.34, 8.03, 32.68], [2.43, 7.2, 31.26], [10.16, 5.61, 31.03], [0.67, 7.29, 31.12], [8.33, 5.52, 31.05], [2.45, 9.62, 48.09], [10.13, 3.07, 48.09], [0.68, 9.79, 48.26], [8.36, 2.9, 48.26], [2.57, 2.08, 46.75], [10.25, 0.38, 46.74], [0.65, 2.11, 46.71], [8.33, 0.34, 46.71], [2.55, 9.76, 45.12], [10.23, 2.93, 45.12], [0.64, 9.8, 45.14], [8.32, 2.89, 45.14], [2.55, 2.09, 43.57], [10.23, 0.36, 43.57], [0.64, 2.11, 43.58], [8.32, 0.34, 43.58], [2.55, 9.77, 42.01], [10.23, 2.92, 42.01], [0.64, 9.79, 42.01], [8.32, 2.9, 42.01], [2.55, 2.09, 40.45], [10.23, 0.36, 40.45], [0.64, 2.11, 40.45], [8.32, 0.34, 40.45], [2.55, 9.77, 38.88], [10.23, 2.92, 38.88], [0.64, 9.79, 38.88], [8.32, 2.9, 38.88], [2.55, 2.09, 37.31], [10.23, 0.36, 37.31], [0.64, 2.11, 37.31], [8.32, 0.34, 37.31], [2.56, 9.78, 35.74], [10.25, 2.92, 35.73], [0.64, 9.79, 35.75], [8.32, 2.89, 35.73], [2.57, 2.12, 34.11], [10.24, 0.39, 34.2], [0.65, 2.13, 34.14], [8.33, 0.36, 34.17], [2.56, 9.8, 32.59], [10.29, 2.93, 32.52], [0.66, 9.78, 32.66], [8.36, 2.86, 32.5], [2.57, 2.01, 30.83], [10.18, 0.36, 31.2], [0.67, 2.0, 30.96], [8.36, 0.2, 30.99], [7.57, 4.5, 48.09], [5.01, 8.19, 48.09], [5.8, 4.67, 48.26], [3.24, 8.02, 48.26], [7.69, 7.2, 46.75], [5.13, 5.5, 46.74], [5.77, 7.23, 46.71], [3.21, 5.46, 46.71], [7.67, 4.64, 45.12], [5.11, 8.05, 45.12], [5.76, 4.68, 45.14], [3.2, 8.01, 45.14], [7.67, 7.21, 43.57], [5.11, 5.48, 43.57], [5.76, 7.23, 43.58], [3.2, 5.46, 43.58], [7.67, 4.65, 42.01], [5.11, 8.04, 42.01], [5.76, 4.67, 42.01], [3.2, 8.02, 42.01], [7.67, 7.21, 40.45], [5.11, 5.48, 40.45], [5.76, 7.23, 40.45], [3.2, 5.46, 40.45], [7.67, 4.65, 38.88], [5.11, 8.04, 38.88], [5.76, 4.67, 38.88], [3.2, 8.02, 38.88], [7.67, 7.21, 37.31], [5.11, 5.48, 37.31], [5.76, 7.23, 37.31], [3.2, 5.46, 37.31], [7.68, 4.64, 35.74], [5.11, 8.04, 35.75], [5.76, 4.67, 35.74], [3.2, 8.03, 35.75], [7.68, 7.18, 34.21], [5.12, 5.47, 34.17], [5.77, 7.21, 34.2], [3.2, 5.44, 34.13], [7.72, 4.63, 32.52], [5.14, 8.07, 32.65], [5.76, 4.67, 32.53], [3.23, 8.06, 32.67], [7.58, 7.09, 31.28], [5.03, 5.74, 31.2], [5.81, 7.33, 31.1], [3.24, 5.58, 30.95], [7.57, 9.62, 48.09], [5.01, 3.07, 48.09], [5.8, 9.79, 48.26], [3.24, 2.9, 48.26], [7.69, 2.08, 46.75], [5.13, 0.38, 46.74], [5.77, 2.11, 46.71], [3.21, 0.34, 46.71], [7.67, 9.76, 45.12], [5.11, 2.93, 45.12], [5.76, 9.8, 45.14], [3.2, 2.89, 45.14], [7.67, 2.09, 43.57], [5.11, 0.36, 43.57], [5.76, 2.11, 43.58], [3.2, 0.34, 43.58], [7.67, 9.77, 42.01], [5.11, 2.92, 42.01], [5.76, 9.79, 42.01], [3.2, 2.9, 42.01], [7.67, 2.09, 40.45], [5.11, 0.36, 40.45], [5.76, 2.11, 40.45], [3.2, 0.34, 40.45], [7.67, 9.77, 38.88], [5.11, 2.92, 38.88], [5.76, 9.79, 38.88], [3.2, 2.9, 38.88], [7.67, 2.09, 37.31], [5.11, 0.36, 37.31], [5.76, 2.11, 37.31], [3.2, 0.34, 37.31], [7.68, 9.77, 35.74], [5.11, 2.93, 35.74], [5.77, 9.79, 35.76], [3.2, 2.9, 35.72], [7.69, 2.1, 34.13], [5.12, 0.39, 34.23], [5.76, 2.14, 34.14], [3.21, 0.37, 34.18], [7.7, 9.75, 32.61], [5.12, 2.93, 32.54], [5.81, 9.79, 32.69], [3.21, 2.9, 32.46], [7.75, 2.0, 30.94], [4.99, 0.41, 31.33], [5.86, 1.99, 31.02], [3.24, 0.32, 31.06]], "largest_force_eV_per_A": 0.043}, "notes_on_the_results": {"known_limit": "Where our DFT code holds a lanthanide's 4f shell in the core, it uses pslibrary's PAW files with an added f projector. That projector was set by agreement with VASP, so a repeat in VASP isn't wholly independent. ", "warnings": ["Alone, the slab of Lu₂O₃ has states deep in its gap, as a face that isn't fully reconstructed does. Its bare levels, the dipole and the work may therefore be far from a real surface's, and so may the line-up where the crystals hardly bond.", "The joined cell has rearranged, moving an atom of O in Lu₂O₃ by 1.6 Å, and another search could end elsewhere."]}, "run_times": ["structure search with the learned potential PET-MAD and D3 (352 atoms): 1,983 s on 16 vCPUs (AMD EPYC).", "r²SCAN+rVV10 potentials and edges of a bulk crystal in our DFT code (40 atoms): 13 s on 16 vCPUs (AMD EPYC).", "HSE06 band edges of a bulk crystal in our DFT code (40 atoms): 102 s on 60 vCPUs (AMD EPYC).", "r²SCAN+rVV10 potentials and edges of a bulk crystal in our DFT code (4 atoms): 4 s on 16 vCPUs (AMD EPYC).", "HSE06 band edges of a bulk crystal in our DFT code (4 atoms): 8 s on 16 vCPUs (Intel Xeon).", "r²SCAN+rVV10 relaxation of a slab in our DFT code, 7 runs (160 to 352 atoms): 1,140 to 9,502 s each on 16 vCPUs (Intel Xeon).", "r²SCAN+rVV10 single point of a slab in our DFT code, 4 runs (160 to 352 atoms): 237 to 3,205 s each on 16 vCPUs (AMD EPYC, Intel Xeon).", "r²SCAN+rVV10 relaxation of a slab in our DFT code (192 atoms): 60 s on 16 vCPUs (AMD EPYC).", "r²SCAN+rVV10 single point of a slab in our DFT code (192 atoms): 45 s on 16 vCPUs (Intel Xeon)."]}